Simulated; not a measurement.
{"series": "Adsorption of the compounds MH4 on bare amorphous InGaZnO₄", "what_changes": "the central atom M", "about": "These values are gathered from the members' own records, and the series may have further members that aren't given here. A pair of members is compared in the methods that have both. The methods disagree on it if two put it in opposite orders, each by more than any stated margin, and it's otherwise too close to tell if one is within that margin. Signs are counted likewise. A percentage is null where the mean size is within the margin. Agreement between methods doesn't show that they're right.", "quantities": [{"quantity": "adsorption energy, in eV", "methods_and_checks": ["Plane-wave PAW DFT, with one adsorbate in a periodic slab's cell. A learned potential proposed the poses, r²SCAN+rVV10 relaxed the best, and the other functionals took its lowest structure, which they relaxed again on metals and left as it was elsewhere, so another form may be lower in them. Each value is for the lowest structure found in which the adsorbate stays whole, counted from the clean slab and the free adsorbate, and is negative for binding. A member that reacted in every start, or in effect in its lowest structure, is missing. Reactions weren't searched for and no barrier was calculated, so a member with no remark on a lower product may be only metastable too. Members can also differ in their cell, as each one's coverage shows, and unlike surfaces in their slab's thickness and in how fully they're ended."], "members": [{"member": "CH4", "note": "0.9 per nm²; C partly bonded to the surface's Zn at 2.63 Å; its class is unchecked against measurements", "r²SCAN+rVV10": -0.41, "rev-vdW-DF2": -0.28, "RPBE-D3": -0.34, "HSE06-D3": -0.38, "ωB97M-V": -0.39}, {"member": "SiH4", "note": "0.9 per nm²; H partly bonded to the surface's Zn at 1.86 Å; the search also met a lower product of a reaction, at -2.08 eV in r²SCAN+rVV10; its class is unchecked against measurements", "r²SCAN+rVV10": -0.62, "rev-vdW-DF2": -0.49, "RPBE-D3": -0.5, "HSE06-D3": -0.64, "ωB97M-V": -0.59}, {"member": "GeH4", "note": "0.9 per nm²; H partly bonded to the surface's Zn at 1.85 Å; its class is unchecked against measurements", "r²SCAN+rVV10": -0.64, "rev-vdW-DF2": -0.51, "RPBE-D3": -0.55, "HSE06-D3": -0.66, "ωB97M-V": -0.6}], "agreement": {"margin": 0.05, "all methods": {"on_each_member's_sign": {"agree": 3, "disagree": 0}, "on_each_pair's_order": {"agree": 2, "disagree": 0, "too_close_to_tell": 1}}, "rev-vdW-DF2 against r²SCAN+rVV10": {"on_each_member's_sign": {"agree": 3, "disagree": 0}, "on_each_pair's_order": {"agree": 2, "disagree": 0, "too_close_to_tell": 1}, "mean_difference": 0.13, "mean_absolute_difference_as_percent_of_the_mean_size": 23.4, "mean_absolute_difference_in_changes_between_members_as_percent_of_their_mean_size": 0.0}, "RPBE-D3 against r²SCAN+rVV10": {"on_each_member's_sign": {"agree": 3, "disagree": 0}, "on_each_pair's_order": {"agree": 2, "disagree": 0, "too_close_to_tell": 1}, "mean_difference": 0.0933, "mean_absolute_difference_as_percent_of_the_mean_size": 16.8, "mean_absolute_difference_in_changes_between_members_as_percent_of_their_mean_size": 21.7}, "HSE06-D3 against r²SCAN+rVV10": {"on_each_member's_sign": {"agree": 3, "disagree": 0}, "on_each_pair's_order": {"agree": 2, "disagree": 0, "too_close_to_tell": 1}, "mean_difference": -0.00333, "mean_absolute_difference_as_percent_of_the_mean_size": 4.2, "mean_absolute_difference_in_changes_between_members_as_percent_of_their_mean_size": 21.7}, "ωB97M-V against r²SCAN+rVV10": {"on_each_member's_sign": {"agree": 3, "disagree": 0}, "on_each_pair's_order": {"agree": 2, "disagree": 0, "too_close_to_tell": 1}, "mean_difference": 0.03, "mean_absolute_difference_as_percent_of_the_mean_size": 5.4, "mean_absolute_difference_in_changes_between_members_as_percent_of_their_mean_size": 8.7}}}]}